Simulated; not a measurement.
{"formula": "Rb2PbIn2O6", "space_group": "C2/m", "property": "effective masses", "method": {"name": "r²SCAN without spin–orbit coupling or phonons, as the bare bands' conductivity masses, averaged over each edge's carriers at 300 K", "program": "The DFT code and BoltzTraP2 26.3.1", "known_error": "We have no test on bands as narrow as its holes', whose masses depend strongly on the functional, and whose real carriers often hop as small polarons, while in our tests the electrons' masses of 12 semiconductors were 8% off HSE06's."}, "notes": ["A carrier's mass is the harmonic mean over directions.", "The distance to the next band is the least at one k-point, among the states within 0.1 eV of the edge.", "Coordinates of k are in the reciprocal axes of the conventional cell.", "The remaining notes are on the crystal's structure and ground state.", "The gap of an oxide of Zn, Cd, In or tetravalent Sn in r²SCAN is often half the real one."], "caution": "Some of these results are doubtful; see the notes after them.", "values": {"electron_mass_mₑ": 0.39, "electron_masses_by_direction_mₑ": {"along b": 0.34, "at 5° from a": 0.35, "at 5° from the normal to the ab plane": 0.53}, "electron_density_of_states_mass_mₑ": 0.39, "effective_density_of_conduction_states_at_300_K_per_cm3": 6e+18, "conduction_bottom_at": "Γ", "distance_to_the_next_conduction_band_eV": 3.23, "hole_mass_mₑ": 4.6, "hole_masses_by_direction_mₑ": {"along b": 2.5, "along a": 5.0, "normal to the ab plane": 26}, "hole_density_of_states_mass_mₑ": 11, "effective_density_of_valence_states_at_300_K_per_cm3": 9.7e+20, "valence_top_at": "zone-boundary point k = (0, 1, 0)", "distance_to_the_next_valence_band_eV": 0.0}, "structure": {"cell": {"a": 5.737, "b": 9.922, "c": 6.868, "beta": 106.54}, "sites": [["Rb", "4g", 0, 0.1682, 0], ["Pb", "2c", 0, 0, 0.5], ["In", "4h", 0, 0.3345, 0.5], ["O", "4i", 0.2734, 0, 0.3314], ["O", "8j", 0.2226, 0.168, 0.6691]], "relaxed_in": "r²SCAN", "starting_structure": "a guess, made by putting other elements into another crystal's structure, and relaxing or resizing it with learned potentials"}, "ground_state": {"method": "r²SCAN", "program": "dft", "energy_above_hull_meV_per_atom": 0, "magnetic_order": "none"}, "notes_on_the_results": {"notes": ["HSE06 puts the valence top at zone-boundary point k = (0, 1, 0.5), so the holes' masses may differ from these."]}, "run_times": {"this_property": ["r²SCAN single point with band energies, 2 runs (11 atoms, 48 k-points): 7 s (bands at 1 k-point) and 14 s (bands at 88 k-points) on 4 vCPUs (AMD EPYC).", "r²SCAN single point with band energies, 4 runs (11 atoms, 48 k-points): from 8 s (bands at 264 k-points) to 12 s (bands at 320 k-points) on 16 vCPUs (AMD EPYC), summing to 39 s.", "BoltzTraP2, band interpolation and Boltzmann transport (11 atoms, 8 bands, 606 irreducible k-points): 10 s on 4 vCPUs (Intel Xeon).", "Together these used 12 vCPU-minutes."]}}